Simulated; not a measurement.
{"film": "amorphous In–Ga–Zn oxide (In:Ga:Zn = 4:1:1)", "defect": "an oxygen vacancy", "series": "Oxygen vacancies in amorphous In–Ga–Zn oxide (In:Ga:Zn = 4:1:1), from site to site", "method": "Plane-wave PAW DFT in our DFT code, at the one k-point (¼, ¼, ¼) and at the film's own fixed lattice. r²SCAN found the structures, with the middle of a smooth cutoff at 330 eV in the searches and then at 540 eV. HSE06, DD-PBE0 and HISS are single points at those structures, at 510 eV. DD-PBE0 has 1/ε∞ = 0.257 of exact exchange, by the film's calculated ε∞, and HISS is a double range-separated hybrid. An even number of electrons was relaxed without spin, and then tested for a lower magnetic state in r²SCAN, but in the hybrids only at saddles with a narrow gap. \"HSE06, relaxed\" is no single point, but has each structure converged again in HSE06. At each charge DFT relaxed starting structures about the site, and for a full shell that stayed there a learned potential proposed more. The lowest form at the site was taken, which needn't be the lowest in the cell. Where hops were searched, it then settled, step by step, into any lower minimum that it reaches with its electrons kept, either over less than 0.2 eV or, if that minimum is no hop away, by a way no higher than its lowest hop. Values are for the settled form unless they say otherwise. A vacancy lies at that O site of the perfect film which is left over when all O are matched to those by the least movement, so it can move while trapped electrons stay on some of the same metals. An ionised one often settles at another site, and its main level then includes that move. Annealing, which wasn't done, would let an ionised one find lower sites and the glass close up further about it, and so raise its levels. A hop moves an O or H by over 1.5 Å to another site, or changes what an H is bonded to. It keeps any trapped electrons at every minimum and saddle on its way, and in r²SCAN has a barrier back of at least 0.15 eV. Its barrier is r²SCAN's highest saddle over the start, with no zero-point energy or correction for images. Where it has several, those within 0.1 eV of that one were tested too, and some lower ones, as where its prefactor is large. Its rate adds the waiting time over any of them that lengthens the wait by a quarter or more in some method. An untested one may still be the slowest. A rate is along that one way, and counts no time in any minimum but the start. A hop's end may fall further. A single hop may be undone, so these aren't the activation energies of diffusion. Climbing-image nudged elastic bands (NEBs) ran towards the likeliest neighbouring minima. A saddle was sought at each hump, and any that converged was relaxed down both sides, until saddles, or NEBs with no hump, joined the two ends, or a few rounds had run. The lowest hops found are given, with each sort of end in turn. Rates are from harmonic transition-state theory with quantum modes and no thermal expansion, times Skodje and Truhlar's tunnelling factor for a parabolic barrier. A prefactor is one saddle's rate divided by exp(−barrier/kT), so it includes the zero-point energy, which the barrier leaves out. Every method's rate has r²SCAN's prefactor, in which any other mode within 15 cm⁻¹ of zero counts as 15. The modes are the whole cell's, at the lower cutoff. Structures and charges are r²SCAN's. In, Ga and Zn count as bonded to O within 2.65, 2.35 and 2.5 Å, and to H within 2.45, 2.2 and 2.25. A bond to O is broken or made if it passes that by 0.15 Å on both sides. Coordinates are in Å from the O, the vacant site, the H or the middle of two H.", "film's_making": "The film is modelled by 7 cubic, periodic and stoichiometric cells of 174 atoms, with no surface and no hydrogen of their own. A learned potential cooled each from a melt, at 10 K/ps from 1,900 to 700 K, at no pressure. 1 more of this film's cells was dropped for beginning to crystallise. r²SCAN relaxed the cells to zero pressure, though a cube keeps a shear stress of about 1 GPa, and aged them: it put a vacancy (neutral, and +2) or a proton at each O, or a hydride beside each metal atom, relaxed, undid that and relaxed again, and kept any form that was over 0.04 eV lower with no O–O or metal–metal bond. A wider search can still find lower ones. A sputtered or ALD film isn't made so, and its structure may differ.", "known_errors": "At 34 sites r²SCAN's search was repeated with twice the effort and another seed. Of their 50 lowest barriers, 37 stayed within 0.05 eV. The rest moved by a median of 24%, and three several-fold, mostly as the defect began in another form. At the full cutoff and with opposite finite differences, 12 hops' r²SCAN prefactors moved by 0.08 of a decade (root mean square; 20%), but the harmonic approximation itself wasn't tested. Converged again in cells eight times as large, in r²SCAN at the lower cutoff, 61 barriers moved by 0.10 eV (root mean square; 12% of their mean), and most where the defect rearranges the film widely. Nine more had saddles whose filled level lay over r²SCAN's conduction edge or within 0.3 eV of it, and at least four of those ionised. Even with their electrons kept at the defect, the nine fell by 25% on average (17% in HSE06 at those structures), and two by over 75%. At the same structures, 31 r²SCAN barriers differed in VASP by 0.05 eV (root mean square; 6%). Against the RPA at the same structures, 36 barriers of defects with H were on average 12% lower in r²SCAN, and 7 to 8% in HSE06 and DD-PBE0, while HISS's scattered by 12%. For 24 of bare vacancies, the root mean square difference was 5% in HSE06 and DD-PBE0, 10% in r²SCAN and 14% in HISS. ", "lab_check": "We found no measured barrier or rate that is known to be this defect's, so these values are unchecked. Models of films' anneals and transistors' drift that were built on like calculations have missed their tests against measurements.", "cell": {"atoms": "In48 Ga12 Zn12 O102", "side_Å": 13.17, "film's_density_g/cm³": 6.37}, "site": "cell 5, site 157 (In2Ga2), an O that was chosen at random, apart from its cell's others, but its defect then led to a lower form of the cell, in which it needn't be a typical one", "charges": [{"charge": "+2", "start": {"vacant_O_site_in_the_perfect_film,_which_isn't_the_chosen_one": {"its_metals_(and_how_many_O_each_has)": "Ga at 1.94 Å (5 O), In at 2.07 Å (5 O), In at 2.18 Å (5 O)", "Bader_charge_e": -1.27, "electron's_potential_energy_over_the_mean_at_O_eV": 0.28}}, "search": "19 relaxations at neighbouring places, 20 NEBs and 22 saddles", "hops": [{"hop": "the vacancy moves", "saddles_on_the_way": 3, "at_the_highest": "a rearrangement on the way", "film's_change": {"furthest_move": "O by 2.27 Å", "move_over_0.5_Å": "5 O", "bonds_broken": "5 In–O, 1 Ga–O and 2 Zn–O", "bonds_made": "5 In–O, 1 Ga–O and 1 Zn–O"}, "saddle": {"its_unstable_mode_moves_most": "O", "moving_O's_metals": "Zn at 1.90 Å (4 O), In at 2.05 Å (4 O), In at 2.58 Å (6 O)", "atoms_within_3.5_Å_of_the_moving_O_xyz": "O 0.00 0.00 0.00; Zn -0.23 0.99 -1.60; In 0.18 -1.96 -0.58; In 1.35 1.57 1.54; O 1.42 2.05 -1.37; O -0.74 2.13 1.79; O -0.88 -1.56 2.29; In -2.95 -0.91 -0.37; O -1.78 -2.33 -1.15; O 1.65 -0.31 2.68; In -1.76 0.41 2.75; O -1.27 2.73 -1.36; O -3.13 0.59 1.09; O 1.02 -2.08 -2.50; O -1.47 0.56 -3.07; O 1.78 -2.95 0.23; In -2.40 2.51 0.35", "imaginary_wavenumber_cm⁻¹": 94}, "end": {"metals_about_the_emptied_site": "In2Zn"}, "end_over_the_start_eV": {"r²SCAN": 0.45, "HSE06": 0.48, "DD-PBE0": 0.49, "HISS": 0.55, "HSE06, relaxed": 0.49}, "barrier_eV": {"r²SCAN": 0.69, "HSE06": 0.71, "DD-PBE0": 0.71, "HISS": 0.7, "HSE06, relaxed": 0.69}, "barrier's_range_across_methods": {"eV": 0.02, "percent_of_their_mean": 2}, "zero-point_change_eV": -0.01, "other_saddles_that_slow_it": [{"over_r²SCAN's_highest_eV": {"r²SCAN": -0.04, "HSE06": 0.02, "DD-PBE0": 0.03, "HISS": 0.12}, "imaginary_wavenumber_cm⁻¹": 109, "zero-point_change_eV": -0.01, "prefactor_THz": {"100 °C": 3.7, "250 °C": 3.7, "400 °C": 3.6}}, {"over_r²SCAN's_highest_eV": {"r²SCAN": -0.06, "HSE06": -0.03, "DD-PBE0": -0.03, "HISS": 0.0}, "imaginary_wavenumber_cm⁻¹": 82, "zero-point_change_eV": -0.02, "prefactor_THz": {"100 °C": 7.5, "250 °C": 7.2, "400 °C": 7.1}}], "rates": {"100 °C": {"prefactor_THz": 35.0, "log10_of_the_rate_per_second": {"r²SCAN": 3.5, "HSE06": 2.7, "DD-PBE0": 2.6, "HISS": 1.5, "HSE06, relaxed": 2.9}, "range_in_decades": 2.0}, "250 °C": {"prefactor_THz": 37.0, "log10_of_the_rate_per_second": {"r²SCAN": 6.1, "HSE06": 5.5, "DD-PBE0": 5.4, "HISS": 4.7, "HSE06, relaxed": 5.6}, "range_in_decades": 1.4}, "400 °C": {"prefactor_THz": 38.0, "log10_of_the_rate_per_second": {"r²SCAN": 7.5, "HSE06": 7.0, "DD-PBE0": 7.0, "HISS": 6.4, "HSE06, relaxed": 7.1}, "range_in_decades": 1.1}}, "notes": ["Its rates count the other saddles given too, while the barrier and the prefactor beside them are those of r²SCAN's highest alone. A height over it is from single points at both saddles, as the search left them, with spin tested only at a narrow gap. Relaxed HSE06 takes HSE06's."]}, {"hop": "the vacancy moves", "saddles_on_the_way": 1, "film's_change": {"furthest_move": "O by 2.48 Å", "move_over_0.5_Å": "7 O and 1 In", "bonds_broken": "5 In–O, 2 Ga–O and 1 Zn–O", "bonds_made": "3 In–O and 2 Zn–O"}, "saddle": {"its_unstable_mode_moves_most": "O", "moving_O's_metals": "In at 1.97 Å (4 O), In at 2.01 Å (6 O)", "atoms_within_3.5_Å_of_the_moving_O_xyz": "O 0.00 0.00 0.00; In -1.79 -0.56 -0.61; In 0.83 -0.80 1.65; O 1.70 1.06 -1.94; O -0.85 -0.96 -2.53; Ga 0.90 -0.43 -2.66; O -0.16 0.98 2.74; Ga 1.32 2.58 -1.06; O 1.78 2.48 0.75; O 3.01 -0.28 0.88; O 1.22 -2.78 0.90; O -2.90 1.27 -0.46; O 2.07 -1.67 -1.85; In -0.27 2.84 1.60; O -0.43 3.09 -1.31; O -2.64 -0.36 2.08; Ga 1.33 -3.11 -0.89", "imaginary_wavenumber_cm⁻¹": 42}, "end": {"metals_about_the_emptied_site": "In2GaZn"}, "end_over_the_start_eV": {"r²SCAN": 0.71, "HSE06": 0.66, "DD-PBE0": 0.64, "HISS": 0.45, "HSE06, relaxed": 0.69}, "barrier_eV": {"r²SCAN": 0.98, "HSE06": 0.92, "DD-PBE0": 0.91, "HISS": 0.78, "HSE06, relaxed": 0.91}, "barrier's_range_across_methods": {"eV": 0.2, "percent_of_their_mean": 23}, "zero-point_change_eV": 0.04, "rates": {"100 °C": {"prefactor_THz": 1.6, "log10_of_the_rate_per_second": {"r²SCAN": -1.0, "HSE06": -0.3, "DD-PBE0": -0.1, "HISS": 1.7, "HSE06, relaxed": -0.1}, "range_in_decades": 2.8}, "250 °C": {"prefactor_THz": 2.0, "log10_of_the_rate_per_second": {"r²SCAN": 2.9, "HSE06": 3.4, "DD-PBE0": 3.5, "HISS": 4.8, "HSE06, relaxed": 3.6}, "range_in_decades": 2.0}, "400 °C": {"prefactor_THz": 2.2, "log10_of_the_rate_per_second": {"r²SCAN": 5.0, "HSE06": 5.4, "DD-PBE0": 5.5, "HISS": 6.5, "HSE06, relaxed": 5.5}, "range_in_decades": 1.5}}}, {"hop": "the vacancy moves", "saddles_on_the_way": 1, "film's_change": {"furthest_move": "O by 3.13 Å", "move_over_0.5_Å": "8 O, 2 In and 1 Ga", "bonds_broken": "4 In–O, 3 Ga–O and 1 Zn–O", "bonds_made": "3 In–O and 3 Ga–O"}, "saddle": {"its_unstable_mode_moves_most": "O", "moving_O's_metals": "Ga at 1.99 Å (5 O), In at 2.10 Å (5 O), In at 2.14 Å (6 O)", "atoms_within_3.5_Å_of_the_moving_O_xyz": "O 0.00 0.00 0.00; Ga -0.69 -1.07 -1.53; In 0.15 0.47 2.04; In 1.11 1.53 -1.01; O -0.75 -2.36 0.02; O 0.43 0.09 -2.53; Ga 1.11 -2.29 0.65; O 2.01 1.17 1.79; In -2.56 -1.26 0.82; O -2.55 -0.72 -1.34; O 2.92 0.42 -0.76; O 0.95 -1.67 2.39; O 0.16 3.10 0.00; O -1.60 -0.59 2.66; Ga -1.55 2.90 0.66; O -1.21 2.11 2.33", "imaginary_wavenumber_cm⁻¹": 107}, "end": {"metals_about_the_emptied_site": "In2Ga"}, "end_over_the_start_eV": {"r²SCAN": 1.02, "HSE06": 1.04, "DD-PBE0": 1.04, "HISS": 1.07, "HSE06, relaxed": 1.05}, "barrier_eV": {"r²SCAN": 1.26, "HSE06": 1.34, "DD-PBE0": 1.35, "HISS": 1.47, "HSE06, relaxed": 1.35}, "barrier's_range_across_methods": {"eV": 0.21, "percent_of_their_mean": 16}, "zero-point_change_eV": 0.01, "rates": {"100 °C": {"prefactor_THz": 0.44, "log10_of_the_rate_per_second": {"r²SCAN": -5.4, "HSE06": -6.5, "DD-PBE0": -6.6, "HISS": -8.2, "HSE06, relaxed": -6.5}, "range_in_decades": 2.9}, "250 °C": {"prefactor_THz": 0.44, "log10_of_the_rate_per_second": {"r²SCAN": -0.5, "HSE06": -1.3, "DD-PBE0": -1.4, "HISS": -2.5, "HSE06, relaxed": -1.3}, "range_in_decades": 2.0}, "400 °C": {"prefactor_THz": 0.43, "log10_of_the_rate_per_second": {"r²SCAN": 2.2, "HSE06": 1.6, "DD-PBE0": 1.5, "HISS": 0.6, "HSE06, relaxed": 1.5}, "range_in_decades": 1.6}}}]}], "note_on_the_runs": "A run of rough relaxations has up to four, with the time of all and the steps of the longest.", "run_times": ["rough r²SCAN relaxations of a search, in our DFT code, 17 runs (173 atoms): 55 to 539 s each on 8 vCPUs (AMD EPYC).", "rough r²SCAN bands, with their saddles and descents, in our DFT code, 74 runs (173 atoms): 139 to 1,983 s each on 8 vCPUs (AMD EPYC).", "r²SCAN saddle search and single point, in our DFT code, 3 runs (173 atoms): 328 to 356 s each on 8 vCPUs (AMD EPYC).", "single points in HSE06, DD-PBE0, HISS, with the search for lower states, in our DFT code, 6 runs (173 atoms): 38 to 53 s each on one H200.", "HSE06 saddle search and single point, in our DFT code, 3 runs (173 atoms): 30 to 48 s each on one H200.", "r²SCAN relaxation and single point, in our DFT code, 3 runs (173 atoms): 186 to 303 s each on 8 vCPUs (AMD EPYC).", "HSE06 relaxation and single point, in our DFT code, 3 runs (173 atoms): 20 to 27 s each on one H200.", "the whole cell's rough r²SCAN force constants, by finite differences, in our DFT code, 4 runs (173 atoms): 167 to 227 s each on one H200.", "the whole cell's rough r²SCAN force constants, by finite differences, in our DFT code, 2 runs (173 atoms): 203 to 221 s each on one H100.", "single points in r²SCAN, HSE06, DD-PBE0, HISS, with the search for lower states, in our DFT code, 3 runs (173 atoms): 41 to 42 s each on one H100."]}